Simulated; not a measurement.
{"reaction": "SiBr4 + CH3 → SiBr3 + CH3Br", "what": "Abstraction in the gas: CH3 takes Br from Si.", "about": "One reaction of two uncharged molecules in the gas. The first is a precursor for atomic layer or chemical vapour deposition, a fragment of one or the product of its earlier exchanges, and the other a co-reactant, etchant, by-product or radical that it may meet. Such reactions run where doses overlap, and are only analogues of those on a surface. The reaction was listed by rule, so the same pair may react faster in another way, and its molecules may never have been made. Each is taken as a monomer, though some, such as BH3 and many of Al's, dimerise. Formulas show which atoms are joined, and no multiple bonds.", "method": {"program": "PySCF 2.15.1, in Gaussian basis sets with density fitting. Elements beyond Kr have scalar-relativistic core potentials, and lighter ones no relativity.", "search": "The learned potential OrbMol-v2 searched each molecule's shapes, conformers and spins. It sought the path from random guesses with the bonds half made, and by drawing the free molecules together, and followed each saddle down on both sides. Isomers of one complex are taken to interconvert freely.", "structures": "The lowest few forms of each molecule and the lowest path's saddles were relaxed in ωB97X-D3(BJ), in def2-TZVP with def2-SVP on C and H. So were that path's intermediates, and the reactants' complex and the deepest one where the potential binds them by over 34 kJ/mol, in one whole spin. That functional also gave the harmonic vibrations (by finite differences), the dipoles, the Mayer bond orders and the Hirshfeld charges, whose free atoms are spherical, spin-restricted Hartree–Fock ones.", "energies": "Single points on those structures in def2-TZVPD, with no counterpoise correction. ωB97M-V is the main method, and each molecule has the spin that is lowest in it. Open shells are unrestricted, and so is a singlet saddle, pair's complex or molecule with a partly filled d shell, where ωB97X-D3(BJ) finds that lower. Those states were tested for stability only in that functional, from which the others start. The d⁰ molecules of Cr, Ru and Os were tested too, unless a doubt says otherwise, but are taken as open shells only where all four functionals prefer that by 8 kJ/mol or more, since exact exchange favours it. Other singlet molecules are restricted and untested. r²SCAN has no exact exchange, and usually puts barriers too low. Spin–orbit coupling is left out, but for the levels of free O, OH and halogen atoms, which are from separate first-order PBE0 runs in our DFT code.", "CCSD(T)": "On restricted Hartree–Fock orbitals with a frozen core, in def2-TZVPP, plus MP2's change on going to def2-QZVPP. It isn't extrapolated to a complete basis. Transition metals' outer s and p shells, and the d shells of Ga to Br and In to I, are correlated in these valence bases with no counterpoise correction, which overbinds their saddles and complexes (by up to 26 kJ/mol, or 39%, in a few tests in MP2).", "thermal_terms": "Ideal gases at 1 bar, of rigid rotors with unscaled harmonic vibrations, each in one conformer. The entropy of modes under about 100 cm⁻¹ is damped by Grimme's formula. All the methods share these terms.", "rates": "Transition-state theory from the free reactants over each saddle, with Eckart's tunnelling. That is in series with their meeting, as hard spheres 5 Å across, and with the products' parting, by detailed balance with such a meeting (or for a single product, with its falling apart at kT/h). They're forward rates, in the limit of high pressure, with any complex in a steady state. An error of 10 kJ/mol changes one eightfold at 300 °C. The shared entropies' error can be tenfold too, and isn't in the spread."}, "known_errors": ["Against measurements on small molecules, ωB97M-V missed three of our five marks. Its reaction enthalpies are off by 7 kJ/mol on average (8%) in 27 cases with no transition metal, which passed, and by 20 (24%) in 14 with one, which missed. Its 16 rates of abstraction are off threefold on average, which passed. Its 12 other rates are off twentyfold, and their changes between like cases by 106%, which missed. The worst are its only two of transition metals: Ti(NMe2)4 with NH3 is ten million times too slow, for no known reason, and Fe(CO)4 with H2, which changes spin, 20,000 times too fast. Its 20 activation energies are off by 7 kJ/mol (42%), which missed. In that order CCSD(T), which lacks that Ti case, is off by 6%, 16%, elevenfold, eightfold and 21%. Four more cases have no calculated rate. Nearly all the rates are of silanes and germanes, and none is of Mo, W, Ru, Rh or Ir, nor of an exchange between centres, a silylation, an addition to an oxo or a transfer of O.", "In 47 random cases with a rate, most of them small, a separate search from other random starts gave one over ten times higher in 1 (2%), by 300,000 times, and over ten times lower in 2.", "DFT refines only the potential's lowest saddle for a stage, unless that fails. "], "molecules": {"SiBr4": {"spin": "singlet", "reacting_bonds": ["Si–Br 2.18 Å, order 1.26"], "charges_e": ["Si +0.25"], "dipole_D": 0.01, "symmetry_number": 12}, "CH3": {"spin": "doublet", "dipole_D": 0.0, "symmetry_number": 6}, "SiBr3": {"spin": "doublet", "dipole_D": 0.45, "symmetry_number": 3}, "CH3Br": {"spin": "singlet", "reacting_bonds": ["C–Br 1.93 Å, order 1.00"], "charges_e": ["C -0.10"], "dipole_D": 1.89, "symmetry_number": 3}}, "reaction_enthalpy_at_298_K_kJ_mol": {"ωB97M-V": 77.7, "PW6B95-D3(BJ)": 65.0, "PBE0-D3(BJ)": 67.0, "r²SCAN-D4": 76.3, "CCSD(T)": 80.6, "range": "15.6 kJ/mol, 21% of their mean size", "signs": "agree"}, "of_which_zero_point_kJ_mol": 16.4, "reaction_entropy_at_298_K_J_mol_K": 28.9, "ωB97M-V_reaction_free_energy_at_1_bar_kJ_mol": {"100 °C": 66.8, "200 °C": 64.1, "300 °C": 61.6, "400 °C": 59.2}, "paths": [{"whole_spin": "doublet", "tries": 192, "path": "The lowest found. A lower one may exist.", "stages": [{"saddle_between": "the reactants' complex and the products' complex, by descents in DFT", "imaginary_mode_cm-1": "223i", "enthalpy_over_the_free_reactants_at_298_K_kJ_mol": {"ωB97M-V": 88.5, "PW6B95-D3(BJ)": 68.1, "PBE0-D3(BJ)": 65.2, "r²SCAN-D4": 67.8, "CCSD(T)": 88.1, "range": "23.3 kJ/mol, 31% of their mean size", "signs": "agree"}, "of_which_zero_point_kJ_mol": 12.8, "entropy_at_298_K_J_mol_K": -113.2, "parting": ["Si–Br 2.54 Å, order 0.68"], "forming": ["C–Br 2.08 Å, order 0.71"], "charge_on_the_first_reactants_atoms_e": -0.08, "spin_on_them": 0.66, "structure_Å": "Br 0.00 0.00 0.00; Si -0.54 -2.37 -0.72; Br -2.64 -2.50 -1.36; Br 0.76 -2.93 -2.40; Br -0.20 -3.76 0.95; C 0.45 1.96 0.55; H -0.51 2.42 0.80; H 1.13 1.87 1.41; H 0.93 2.41 -0.33"}]}], "rates": {"°C": [100, 200, 300, 400], "log10_rate_constant_cm3_per_molecule_and_s": {"ωB97M-V": [-24.9, -22.2, -20.5, -19.3], "PW6B95-D3(BJ)": [-22.0, -20.0, -18.7, -17.8], "PBE0-D3(BJ)": [-21.6, -19.7, -18.4, -17.5], "r²SCAN-D4": [-22.0, -20.0, -18.7, -17.7], "CCSD(T)": [-24.8, -22.2, -20.5, -19.3], "range": [3.3, 2.5, 2.1, 1.8]}, "ωB97M-V_log10_chance_per_collision": [-15.6, -13.1, -11.4, -10.2], "ωB97M-V_limited_at_300_°C_by": "a saddle", "ωB97M-V_tunnelling_factor_at_the_highest_saddle": [1.0, 1.0, 1.0, 1.0]}, "run_times": ["search over shapes, conformers and spins, with the learned potential OrbMol-v2, 4 runs (4 to 5 atoms): 13 to 17 s each on 4 vCPUs (AMD EPYC).", "ωB97X-D3(BJ) relaxations and vibrations, and single points in four functionals, in PySCF, 2 runs (4 to 5 atoms): 282 to 312 s each on 8 vCPUs (AMD EPYC).", "ωB97X-D3(BJ) relaxations and vibrations, and single points in four functionals, in PySCF, 2 runs (4 to 5 atoms): 17 to 45 s each on 4 vCPUs (AMD EPYC).", "search for a reaction's path, with the learned potential OrbMol-v2, 2 runs (9 atoms): 142 to 209 s each on 16 vCPUs (AMD EPYC).", "ωB97X-D3(BJ) saddle search and vibrations, and single points in four functionals, in PySCF (9 atoms): 2,510 s on 8 vCPUs (AMD EPYC).", "CCSD(T) in a triple-zeta basis, and MP2 in that and a quadruple-zeta one, in PySCF (9 atoms): 7,295 s on 32 vCPUs (AMD EPYC).", "CCSD(T) in a triple-zeta basis, and MP2 in that and a quadruple-zeta one, in PySCF, 2 runs (4 to 5 atoms): 351 to 752 s each on 16 vCPUs (AMD EPYC).", "CCSD(T) in a triple-zeta basis, and MP2 in that and a quadruple-zeta one, in PySCF, 2 runs (4 to 5 atoms): 11 to 26 s each on 4 vCPUs (AMD EPYC)."]}